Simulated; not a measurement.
{"material": "P4₂/nmc ZrO₂(001) on P4/nmm Ba₂OTe(001)", "family": "junctions of semiconductors and insulators", "design": {"substrate": "Ba2OTe", "film": "ZrO2 P4_2/nmc", "fit": 1}, "method": "One abrupt interface between two stoichiometric slabs in vacuum, at 0 K, with the film strained to the substrate. Indices are on the axes of each space group's standard setting. Each crystal was relaxed beforehand in r²SCAN+rVV10 in VASP. The learned potential PET-MAD ranked its faces and endings, and with D3 chose the arrangement, and but for magnetic metals and some other magnets set the film's thinning and inner displacements and each slab's far face, which DFT holds as they are. r²SCAN+rVV10 in our DFT code (PAW, 480 eV, dipole correction) relaxed up to 6 Å on each side of the interface, and the same atoms of each slab alone, for up to three pairs of endings. The values are those of the pair with the highest work of separation less the cost of its two cuts, which is the potential's less what the bare slabs gain in DFT. Band edges are those of the unstrained bulk crystals in HSE06, plus any spin–orbit shift from r²SCAN in VASP, lined up by the atoms' potentials in each slab's middle, and followed to the interface along any field there.", "check_against_measurements": {"summary": "The valence offsets were compared with published measurements on 103 pairs, whatever face was measured, and the conduction offsets on 40, many of them derived from measured gaps. They were 0.91 and 0.93 eV off (root mean square). Half of the valence offsets were within 0.38 eV, but 19 missed by over 1 eV, and the worst by 3.9 eV. Sorted afterwards, those with a face that is said to be made neutral by a partly filled plane, or with a warning of a field, did no better than predicting no change, and those with a gap of over 6 eV were about 1.2 eV off. The work and the dipole are unchecked. About a fifth of the library was added after this comparison: most of its magnets, ordered alloys and semimetals, every crystal of over 24 atoms, and those with Pr, Nd or a noble gas.", "properties": {"valence offset": {"bar": "missed, with a mean error in a change of 0.92 eV, against a bar of 0.35 and 1.76 for predicting no change", "least_change_taken_as_resolved": "0.95 eV"}, "conduction offset": {"bar": "missed, with a mean error in a change of 0.70 eV, against a bar of 0.35 and 1.42 for predicting no change", "least_change_taken_as_resolved": "0.95 eV"}}}, "warnings": ["Nothing tests how far the two crystals would react in time, or whether this interface could be grown. Other faces, endings or oxygen contents can give very different values."], "substrate": {"formula": "Ba2OTe", "space_group": "P4/nmm", "lattice_lengths_A": [5.042, 5.042, 9.982], "face": "(001)", "cells_in_the_ending": 1, "outer_planes_before_relaxing": "Ba, Te at 0.4 Å, O at 2.4 Å", "on_the_relaxed_bare_face": "each element's outermost atom lies at a depth of 0.0 Å for Ba, 0.3 Å for Te and 2.4 Å for O", "hse06_gap_eV": 2.42, "r2scan_rvv10_gap_without_spin_orbit_coupling_eV": 2.1, "spin_orbit_coupling_included": true, "bare_ionisation_energy_eV": 4.44, "bare_electron_affinity_eV": 2.02}, "film": {"formula": "ZrO2", "space_group": "P4_2/nmc", "lattice_lengths_A": [3.596, 3.596, 5.201], "face": "(001)", "cells_in_the_ending": 1, "outer_planes_before_relaxing": "O, Zr at 1.0 Å, O at 2.1 Å, O at 2.6 Å", "on_the_relaxed_bare_face": "each element's outermost atom lies at a depth of 0.0 Å for O and 1.0 Å for Zr", "note": "The lattice lengths are the unstrained crystal's, and the bare levels the strained film's.", "hse06_gap_eV": 5.69, "r2scan_rvv10_gap_without_spin_orbit_coupling_eV": 4.58, "spin_orbit_coupling_included": true, "bare_ionisation_energy_eV": 8.91, "bare_electron_affinity_eV": 3.22}, "fit": "2 cells of ZrO₂(001) on 1 of Ba₂OTe(001), with [1-10] along [100], in 25.4 Å² and 58 atoms; the film is strained by −0.9% and −0.9% in the plane and +0.5% along its normal", "values": {"valence_offset_eV": -3.16, "conduction_offset_eV": 0.12, "work_of_separation_J_per_m2": 0.63, "shortest_distance_across_A": 2.85, "interface_dipole_eV": 1.31, "alignment": "between types I and II, as the two conduction edges are nearly level"}, "standard_errors": {}, "definitions": {"valence_offset_eV": "The film's valence edge less the substrate's.", "conduction_offset_eV": "The film's conduction edge less the substrate's.", "work_of_separation_J_per_m2": "The energy to part the interface into two relaxed slabs, with the film still strained.", "shortest_distance_across_A": "The shortest distance between an atom of the substrate and one of the film.", "interface_dipole_eV": "How far joining raises the film's levels against the substrate's, from where a common vacuum level puts them."}, "search": ["the learned potential PET-MAD, with D3's dispersion, relaxed 32 placings, and has a work of separation of 0.74 J/m² for this one", "Ba₂OTe ends, before relaxing and in one cell of its face, in Ba, Te at 0.4 Å, O at 2.4 Å", "ZrO₂ ends, before relaxing and in one cell of its face, in O, Zr at 1.0 Å, O at 2.1 Å, O at 2.6 Å"], "other_endings": [], "bonding": "shortest distance across 2.85 Å (O–Ba, the film's atom first); contacts within 1.17 times their covalent radii and 0.7 Å of both atoms' shortest: O–Ba 7.9 per nm² at 2.85–2.86 Å, Zr–Te 3.9 per nm² at 3.25 Å", "structure": {"cell_A": [[5.042, 0.0, 0.0], [0.0, 5.042, 0.0], [0.0, 0.0, 50.4]], "symbols": "Ba Te O Ba Ba O Te Ba Ba Te O Ba Ba O Te Ba O Zr O O Zr O O Zr O O Zr O O Zr O O Zr O O Zr O O Zr O O Zr O O Zr O O Zr O O Zr O O Zr O O Zr O", "substrate_atoms": 16, "positions_from_the_learned_potential_A": [[0.0, 2.52, 6.85], [2.52, 0.0, 7.17], [0.0, 2.53, 9.23], [5.04, 5.04, 10.14], [2.51, 2.52, 10.13], [2.52, 0.0, 11.01], [0.0, 2.52, 13.1], [2.52, 0.0, 13.45], [0.0, 2.52, 16.77], [2.52, 0.0, 17.12], [0.0, 2.52, 19.21], [5.04, 5.03, 20.1], [2.52, 2.51, 20.11], [2.52, 5.03, 20.93], [0.0, 2.5, 23.04], [2.52, 5.02, 23.4], [1.5, 1.44, 43.55], [2.76, 0.17, 42.59], [4.02, 1.43, 41.64], [1.5, 1.43, 40.92], [2.74, 2.7, 39.94], [4.01, 1.45, 38.92], [1.49, 1.45, 38.33], [2.75, 0.19, 37.31], [4.01, 1.45, 36.26], [1.49, 1.45, 35.74], [2.75, 2.71, 34.69], [4.01, 1.45, 33.65], [1.49, 1.45, 33.13], [2.75, 0.19, 32.08], [4.0, 1.43, 31.03], [1.44, 1.48, 30.43], [2.77, 2.68, 29.45], [3.62, 1.04, 28.54], [1.07, 1.33, 27.56], [2.55, 5.02, 26.99], [3.65, 1.08, 25.73], [4.02, 3.96, 43.55], [0.24, 2.69, 42.59], [1.5, 3.95, 41.64], [4.02, 3.95, 40.92], [0.22, 0.18, 39.94], [1.49, 3.97, 38.92], [4.02, 3.97, 38.33], [0.23, 2.71, 37.31], [1.49, 3.97, 36.26], [4.01, 3.97, 35.74], [0.23, 0.19, 34.69], [1.49, 3.97, 33.65], [4.01, 3.97, 33.13], [0.23, 2.71, 32.08], [1.5, 3.98, 31.06], [4.04, 3.91, 30.43], [0.21, 0.2, 29.46], [1.47, 3.94, 28.52], [3.9, 3.54, 27.55], [0.02, 2.48, 26.31], [1.42, 3.89, 25.74]], "relaxed_positions_A": [[0.0, 2.52, 6.85], [2.52, 0.0, 7.17], [0.0, 2.53, 9.23], [5.04, 5.04, 10.14], [2.51, 2.52, 10.13], [2.52, 0.0, 11.01], [0.0, 2.52, 13.1], [2.52, 0.0, 13.45], [0.0, 2.52, 16.77], [2.52, 0.0, 17.12], [0.0, 2.52, 19.21], [5.04, 5.04, 20.09], [2.52, 2.51, 20.09], [2.52, 5.03, 20.95], [0.0, 2.51, 23.08], [2.52, 5.03, 23.41], [1.49, 1.43, 43.58], [2.75, 0.17, 42.62], [4.02, 1.43, 41.67], [1.49, 1.43, 40.95], [2.74, 2.7, 39.97], [4.01, 1.45, 38.95], [1.49, 1.45, 38.36], [2.74, 0.18, 37.34], [4.0, 1.44, 36.29], [1.49, 1.44, 35.77], [2.75, 2.7, 34.72], [4.01, 1.44, 33.68], [1.49, 1.45, 33.16], [2.74, 0.18, 32.11], [4.0, 1.43, 31.08], [1.43, 1.48, 30.47], [2.76, 2.68, 29.48], [3.61, 1.05, 28.59], [1.08, 1.35, 27.59], [2.55, 5.03, 27.01], [3.66, 1.09, 25.78], [4.01, 3.95, 43.58], [0.23, 2.69, 42.62], [1.49, 3.95, 41.67], [4.01, 3.95, 40.95], [0.22, 0.18, 39.97], [1.49, 3.97, 38.95], [4.01, 3.97, 38.36], [0.22, 2.7, 37.34], [1.48, 3.97, 36.29], [4.01, 3.97, 35.77], [0.22, 0.18, 34.72], [1.49, 3.97, 33.68], [4.01, 3.97, 33.16], [0.22, 2.7, 32.11], [1.49, 3.98, 31.1], [4.03, 3.91, 30.47], [0.2, 0.2, 29.48], [1.48, 3.96, 28.57], [3.91, 3.55, 27.59], [0.02, 2.5, 26.33], [1.42, 3.9, 25.79]], "largest_force_eV_per_A": 0.078}, "run_times": ["structure search with the learned potential PET-MAD and D3 (58 atoms): 173 s on 16 vCPUs (AMD EPYC).", "r²SCAN+rVV10 potentials and edges of a bulk crystal in our DFT code, 2 runs (6 to 8 atoms): 4 to 6 s each on 16 vCPUs (AMD EPYC).", "HSE06 band edges of a bulk crystal in our DFT code, 2 runs (6 to 8 atoms): 6 to 8 s each on 16 vCPUs (AMD EPYC).", "r²SCAN+rVV10 relaxation of a slab in our DFT code, 3 runs (16 to 58 atoms): 25 to 299 s each on 16 vCPUs (Intel Xeon).", "r²SCAN+rVV10 single point of a slab in our DFT code, 3 runs (16 to 58 atoms): 17 to 51 s each on 16 vCPUs (Intel Xeon)."]}